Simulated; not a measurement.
{"subject": "Segregation of Si to the Σ11 (332)[1-10] symmetric tilt boundary of W (bcc)", "series": ["Guests at the Σ11 (332)[1-10] symmetric tilt boundary of W (bcc), in which the guest changes", "Si at the grain boundaries of W (bcc), in which the boundary changes", "Si at the Σ11 (332)[1-10] symmetric tilt boundary of bcc metals, in which the host changes"], "method": "Plane-wave PAW r²SCAN in our DFT code, at a cutoff of 330 eV, with no spin–orbit coupling, zero-point energy or entropy. The periodic cell has 152 sites and one guest for every 0.94 nm² of the boundary, 10.4 Å from its images. Its size is fixed, and its second boundary, whose atoms are held, is 13.1 Å away. The learned potential PET-MAD proposed forms at the boundary from 60 starts. r²SCAN relaxed 7 of those forms, mostly the likeliest to be lowest. The perfect crystal, in a cell of 128 sites, was searched likewise. The starts had the guest both on sites and in holes, and an atom that it replaces goes to the perfect crystal. A guest beside a vacancy wasn't tried, and a large one may lie lower there. Relaxations ran to 0.015 eV/Å, looser than the program's default, on 4 k-points with a Gaussian smearing of 0.25 eV. Each energy is a single point on 21 k-points, at a smearing of 0.15 eV, with a search for lower electronic states, extrapolated to no smearing. In those the program solves a few k-points and interpolates to the rest, which isn't its default, and the search's trials take a coarser mesh. The other cells' meshes are about as dense. The other methods are such single points on r²SCAN's lowest structures, scaled to their own volume of W: PBEsol (330 eV, lengths × 0.9952) and RPBE (330 eV, lengths × 1.0091). Neighbours are an element's atoms up to 1.25 times as far as its nearest. A segregation energy is a form's energy less that of the guest's lowest form in the perfect crystal, so a negative one means that the boundary binds it. Whether the guest would dissolve or precipitate isn't tested.", "known_errors": "In our tests on 14 cases in metals, twice the area moved the lowest segregation energy by 0.04 eV on average (6% of the mean size, and at most 0.20 eV), and the change in the work of separation by 0.05 eV on average (5% of the mean size, and at most 0.39 eV). Harder searches on other potentials found a form over 0.05 eV lower, in the bulk or at the boundary, in none of 40 random cases, and on the faces in 1 of 40.", "lab_check": "This sort missed its lab check, of segregation energies in metals. Differences between guests' enthalpies in one metal were off by 0.43 eV, or 139% of their measured size. The median of three of our higher-energy boundaries stood for a polycrystal. Ours is the lowest site's energy at 0 K, while a measurement is made hot, and averages over many sites.", "clean_boundary": {"method": "r²SCAN", "crystal": "bcc", "sigma": 11, "disorientation_deg": 50.48, "energy_J_m2": 2.578, "excess_volume_A": 0.26, "work_of_separation_J_m2": 5.22, "roomiest_hole_radius_A": 2.06, "roomiest_hole_radius_in_the_bulk_A": 1.77, "repeat_in_coincidence_cells": 1, "found_by": "A search of 6,143 trials on interatomic potentials, ranked by the learned PET-MAD, varied the grains' slide, the boundary's number of atoms and its repeat, at the crystal's composition. r²SCAN relaxed the lowest candidates, and this is the lowest of those that ended soundly, or the simplest that ties with it. Another form lies within 3% of its energy."}, "in_the_perfect_crystal": [{"form": "in place of W", "r²SCAN": {"site_without_the_guest": {"neighbours": "14 W at a mean 2.92 Å", "Voronoi_volume_A3": 15.9}, "guest_to_neighbours_A": {"W": [2.75, 2.75, 2.75, 2.75, 2.75, 2.75, 2.75, 2.75, 3.14, 3.14, 3.14, 3.14, 3.14, 3.14]}, "guest_Voronoi_volume_A3": 15.9, "largest_move_of_the_host_A": 0.03, "guest_Bader_charge_e": -0.4}}], "at_the_boundary": [{"form": "in place of W, 0.6 Å from the plane", "such_places_per_nm2": 8.49, "r²SCAN": {"site_without_the_guest": {"neighbours": "12 W at a mean 2.87 Å", "Voronoi_volume_A3": 16.1}, "guest_to_neighbours_A": {"W": [2.52, 2.57, 2.58, 2.67, 2.68, 2.73, 2.8, 2.81, 3.01, 3.07]}, "guest_Voronoi_volume_A3": 15.2, "largest_move_of_the_host_A": 0.28, "guest_Bader_charge_e": -0.54, "segregation_energy_eV": -1.36}}, {"form": "in place of W, 1.9 Å from the plane", "such_places_per_nm2": 8.49, "r²SCAN": {"site_without_the_guest": {"neighbours": "12 W at a mean 2.85 Å", "Voronoi_volume_A3": 15.8}, "guest_to_neighbours_A": {"W": [2.53, 2.58, 2.59, 2.74, 2.74, 2.75, 2.77, 2.89, 2.92, 2.93, 3.08]}, "guest_Voronoi_volume_A3": 15.1, "largest_move_of_the_host_A": 0.17, "guest_Bader_charge_e": -0.48, "segregation_energy_eV": -0.93}}, {"form": "interstitial, 0.7 Å from the plane", "such_places_per_nm2": 8.49, "r²SCAN": {"nearest_site_of_the_clean_cell_A": 1.82, "guest_to_neighbours_A": {"W": [2.29, 2.32, 2.46, 2.63, 2.67, 2.67, 2.73, 2.75, 2.8]}, "guest_Voronoi_volume_A3": 13.5, "largest_move_of_the_host_A": 0.9, "guest_Bader_charge_e": -0.17, "segregation_energy_eV": -0.69}}, {"form": "in place of W, 3.2 Å from the plane (the tightest site)", "such_places_per_nm2": 8.49, "r²SCAN": {"site_without_the_guest": {"neighbours": "13 W at a mean 2.89 Å", "Voronoi_volume_A3": 15.7}, "guest_to_neighbours_A": {"W": [2.53, 2.56, 2.63, 2.69, 2.73, 2.73, 2.76, 2.86, 2.94, 2.95, 3.13]}, "guest_Voronoi_volume_A3": 15.1, "largest_move_of_the_host_A": 0.69, "guest_Bader_charge_e": -0.46, "segregation_energy_eV": -0.61}}, {"form": "in place of W, 1.0 Å from the plane (the roomiest site)", "such_places_per_nm2": 8.49, "r²SCAN": {"site_without_the_guest": {"neighbours": "13 W at a mean 3.01 Å", "Voronoi_volume_A3": 18.1}, "guest_to_neighbours_A": {"W": [2.65, 2.65, 2.66, 2.72, 2.72, 2.77, 2.88, 2.99, 3.14, 3.18, 3.29]}, "guest_Voronoi_volume_A3": 17.5, "largest_move_of_the_host_A": 0.14, "guest_Bader_charge_e": -0.45, "segregation_energy_eV": -0.51}}, {"form": "interstitial, 2.1 Å from the plane", "such_places_per_nm2": 8.49, "r²SCAN": {"nearest_site_of_the_clean_cell_A": 1.22, "guest_to_neighbours_A": {"W": [2.3, 2.32, 2.47, 2.61, 2.64, 2.67, 2.75, 2.79, 2.83]}, "guest_Voronoi_volume_A3": 13.7, "largest_move_of_the_host_A": 1.17, "guest_Bader_charge_e": -0.22, "segregation_energy_eV": -0.48}}], "lowest_form": {"segregation_energy_eV": {"r²SCAN": -1.36, "PBEsol": -1.09, "RPBE": -1.16}, "agreement": "The methods agree on the sign. In r²SCAN, PBEsol and RPBE the boundary binds the guest. They span 0.27 eV, or 20% of the largest.", "second_code": "On the same structures and the relaxations' k-points, VASP's r²SCAN differs from our DFT code's by -0.007 eV, or 0.5% of the value."}, "cohesion": {"method": "The cell is parted at the weakest cut that was found for the clean boundary (others may be as weak) by 13 Å of vacuum, with a dipole correction, and relaxed. The change in the work of separation is the guest's energy on the faces less that in its lowest form at the boundary (Rice and Wang's measure), so a positive one strengthens it and a negative one embrittles it. This is ideal brittle parting, with no plasticity, and it matters only as far as the guest gathers there. r²SCAN relaxed 3 of the potential's forms on the faces.", "lab_check": "This sort passed its lab check, of the sign of a guest's effect on cohesion in metals. Most of those measurements are loose, and the size of the change is unchecked.", "with_the_guest_in_its_lowest_form_on_or_just_under_either_face": {"form": "added, 0.6 Å beyond the outermost plane of a face", "r²SCAN": {"guest_to_neighbours_A": {"W": [2.52, 2.65, 2.72, 2.73, 2.92, 2.92, 3.01]}, "largest_move_of_the_host_A": 0.21, "guest_Bader_charge_e": -0.48, "change_in_work_function_eV": 0.13, "segregation_energy_eV": -2.37}, "change_in_work_of_separation_eV_per_guest": {"r²SCAN": -1.01, "PBEsol": -1.11, "RPBE": -1.04}, "at_this_coverage": {"r²SCAN": {"J_m2": -0.17, "percent_of_the_clean_work": -3.3}}, "agreement": "The methods agree on the sign. In r²SCAN, PBEsol and RPBE it lowers the work of separation of the boundary. They span 0.10 eV, or 9% of the largest."}, "with_the_guest_left_where_that_cut_finds_it": {"form": "in place of W, in the outermost plane of a face", "r²SCAN": {"site_without_the_guest": {"neighbours": "7 W at a mean 2.80 Å"}, "guest_to_neighbours_A": {"W": [2.53, 2.68, 2.68, 2.7, 2.92, 2.93, 2.93]}, "largest_move_of_the_host_A": 0.1, "guest_Bader_charge_e": -0.48, "change_in_work_function_eV": 0.12, "segregation_energy_eV": -2.3}, "change_in_work_of_separation_eV_per_guest": {"r²SCAN": -0.94, "PBEsol": -1.07, "RPBE": -0.98}, "at_this_coverage": {"r²SCAN": {"J_m2": -0.16, "percent_of_the_clean_work": -3.1}}, "agreement": "The methods agree on the sign. In r²SCAN, PBEsol and RPBE it lowers the work of this parting, which isn't the easiest. They span 0.13 eV, or 12% of the largest."}}, "structure": {"about": "The lowest form at the boundary, relaxed in r²SCAN, in Å, from the guest outwards. The boundary is normal to z.", "cell": [[8.963, 5.255, 0.0], [-8.963, 5.255, 0.0], [0.0, 0.0, 26.196]], "atoms": "Si 0.00 0.00 0.00; W -0.17 0.54 2.46; W 0.15 -2.23 -1.27; W 0.14 0.70 -2.48; W -0.15 -2.34 1.28; W -2.14 1.59 -0.22; W 2.25 1.55 -0.09; W -2.08 -0.73 -1.73; W 2.09 -0.90 1.65; W 2.35 -0.73 -1.74; W -2.39 -0.94 1.69; W -0.16 2.94 1.28; W 0.15 3.09 -1.23; W 2.06 1.95 3.13; W 0.13 -1.68 -3.87; W -2.19 -3.61 -0.31; W -0.17 -1.85 3.85; W 2.34 -3.61 -0.32; W -2.10 2.13 -3.12; W -2.41 1.95 3.11; W -4.41 0.22 0.04; W 2.38 2.14 -3.12; W 4.54 0.21 0.03; W -2.11 -3.13 -3.14; W 2.06 -0.43 4.47; W -2.10 -0.25 -4.49; W 2.05 -3.30 3.13; W 0.08 -5.00 0.04; W -4.35 -2.19 -1.24; W 4.30 0.53 2.56; W 2.38 -3.13 -3.15; W -4.35 0.69 -2.51; W 2.37 -0.25 -4.50; W 4.33 -2.35 1.30; W -2.41 -0.43 4.47; W -0.17 3.39 3.85; W -2.42 -3.30 3.14; W 0.13 -4.57 -2.52; W 0.13 3.56 -3.86; W 4.63 -2.19 -1.24; W -0.17 1.00 5.18; W 4.60 0.69 -2.52; W 0.14 1.19 -5.17; W -4.64 -2.35 1.29; W -4.68 0.52 2.56; W -0.19 -4.73 2.57; W -4.34 -1.69 -3.85; W 4.31 -1.86 3.85; W 4.61 -1.69 -3.85; W -4.65 -1.86 3.86; W 0.14 -4.07 -5.19; W 0.14 -1.20 -6.54; W 2.07 2.43 5.85; W -0.17 -1.39 6.53; W -0.18 -4.26 5.20; W -2.11 2.62 -5.86; W -2.11 -2.63 -5.87; W -2.41 2.43 5.85; W 2.07 -2.83 5.85; W 4.30 0.99 5.20; W 2.38 2.62 -5.86; W 6.58 -0.92 1.70; W 2.38 -2.63 -5.87; W -6.59 -0.75 -1.77; W -4.34 1.18 -5.19; W -2.41 -2.83 5.86; W 4.62 1.18 -5.19; W -4.65 0.99 5.20; W 6.85 -0.74 -1.77; W -6.86 -0.91 1.70; W 2.07 0.04 7.21; W -2.10 0.24 -7.22; W -0.17 3.86 6.53; W -2.41 0.04 7.21; W 2.37 0.24 -7.22; W 0.14 4.05 -6.54; W -4.34 -1.20 -6.54; W 4.31 -1.40 6.53; W 6.54 -0.44 4.49; W -6.59 -0.25 -4.50; W -0.17 1.47 7.89; W 0.14 1.68 -7.88; W 4.62 -1.20 -6.54; W -4.65 -1.39 6.53; W 6.86 -0.25 -4.50; W -6.90 -0.43 4.49; W 0.13 -3.58 -7.88; W -0.17 -3.79 7.89; W -2.11 -2.15 -8.59; W 4.31 1.47 7.89; W 2.07 -2.36 8.57; W -4.35 1.68 -7.88; W 2.38 -2.15 -8.59; W -2.41 -2.36 8.57; W 0.13 -0.71 -9.23; W -0.17 -0.92 9.22; W -4.65 1.47 7.89; W 4.61 1.68 -7.88; W 2.07 2.90 8.57; W -2.41 2.90 8.57; W -2.11 3.11 -8.59; W 2.38 3.11 -8.59; W 6.55 0.04 7.21; W -6.59 0.24 -7.22; W 6.86 0.24 -7.22; W -6.90 0.04 7.21; W 2.07 0.50 9.94; W -0.17 4.33 9.22; W -2.11 0.73 -9.95; W 4.31 -0.92 9.22; W -4.36 -0.71 -9.22; W -2.41 0.50 9.94; W 2.37 0.73 -9.95; W 0.13 4.54 -9.23; W 4.61 -0.71 -9.22; W -4.65 -0.92 9.22; W 0.14 2.17 -10.52; W -0.16 1.93 10.57; W 0.14 -3.08 -10.52; W -0.16 -3.32 10.57; W -4.34 2.18 -10.52; W 4.33 1.93 10.58; W 2.08 -1.89 11.30; W 4.62 2.18 -10.52; W -2.40 -1.89 11.30; W -4.64 1.93 10.57; W -2.15 -1.63 -11.43; W 2.33 -1.63 -11.43; W 0.09 -0.21 -11.79; W -0.17 -0.45 11.87; W 6.56 0.50 9.94; W -6.59 0.73 -9.95; W 2.08 3.37 11.30; W -2.40 3.37 11.30; W 6.86 0.73 -9.95; W -6.89 0.50 9.94; W -2.15 3.62 -11.43; W 2.33 3.62 -11.43; W -4.39 -0.21 -11.79; W 4.31 -0.45 11.87; W 4.57 -0.21 -11.79; W -4.65 -0.45 11.87; W -0.17 4.80 11.87; W 0.09 5.04 -11.79; W 2.13 1.00 12.77; W -2.36 1.00 12.77; W -0.12 2.42 -13.06; W -0.12 -2.84 -13.06; W 4.36 2.42 -13.06; W -4.60 2.42 -13.06; W 6.61 1.00 12.77; W -6.84 1.00 12.77"}, "run_times": ["relaxations with the learned potential PET-MAD, which propose the guest's sites, 3 runs (128 to 152 atoms): 150 to 159 s each on 16 vCPUs (AMD EPYC, Intel Xeon).", "r²SCAN relaxation in our DFT code, 21 runs (128 to 153 atoms): 111 to 1,199 s each on 8 vCPUs (AMD EPYC, AMD EPYC 9755, Intel Xeon, Intel Xeon 6975P-C).", "r²SCAN single point, with a search for lower electronic states, in our DFT code (128 atoms): 31 s on one H200.", "r²SCAN single point, with a search for lower electronic states, in our DFT code, 3 runs (128 to 152 atoms): 715 to 1,102 s each on 16 vCPUs (AMD EPYC, Intel Xeon).", "PBEsol stresses of the perfect crystal, for its lattice, in our DFT code (1 atoms): 4 s on 16 vCPUs (AMD EPYC).", "PBEsol single point, with a search for lower electronic states, in our DFT code, 2 runs (128 to 152 atoms): 212 to 431 s each on 16 vCPUs (Intel Xeon).", "PBEsol single point, with a search for lower electronic states, in our DFT code (128 atoms): 14 s on one H200.", "RPBE stresses of the perfect crystal, for its lattice, in our DFT code (1 atoms): 5 s on 16 vCPUs (AMD EPYC).", "RPBE single point, with a search for lower electronic states, in our DFT code, 2 runs (128 to 152 atoms): 123 to 455 s each on 16 vCPUs (Intel Xeon).", "RPBE single point, with a search for lower electronic states, in our DFT code (128 atoms): 12 s on one H200.", "r²SCAN single point, with a search for lower electronic states, in our DFT code, 8 runs (152 to 153 atoms): 33 to 60 s each on one H100.", "PBEsol single point, with a search for lower electronic states, in our DFT code, 4 runs (152 to 153 atoms): 25 to 48 s each on one H100.", "RPBE single point, with a search for lower electronic states, in our DFT code, 4 runs (152 to 153 atoms): 24 to 34 s each on one H100."]}